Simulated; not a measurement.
{"formula": "Rb2SnW3O12", "space_group": "C2", "property": "orbital make-up of the electronic states", "method": {"name": "r²SCAN, with Löwdin's projections of the states", "program": "our DFT code", "known_error": "In our tests on 61 crystals, our DFT code and VASP agreed within 0.05 eV on a centre and 1 point on a share nine times in ten, but another choice of orbitals often changes a share by 10 to 60% of itself, and typically moves a centre by 0.1 eV, or by 0.3 for an early metal's d and 0.7 for a metal's p."}, "notes": ["Our DFT code projects the states on free atoms' orbitals, made orthogonal by Löwdin's method, and our own script averages over energy, so counts and shares are approximate.", "A shell's centre is the mean energy of the middle 80% of its filled states, over all its element's atoms, and its marks are the means around their 10% and 90% points. Its count includes its share of the bonds, so a formally empty shell has one too.", "What a shell has below the lowest energy that is counted, as in the 2s bands of N, O and F, is left out, so its count can be short.", "Energies are from the valence-band top, and states are counted down to −12 eV, or −17 for Rb 4p and Sn 5s. A shell may have gaps between its marks, so its centre is a mean and needn't be a level. Weight in a distant band can pull a mark far out, and the centre too.", "The shares of the highest filled and the lowest empty state are means over any states that are degenerate with them. Those within 0.3 eV can differ, since a flatter band nearby can outweigh that state.", "The rest of the states lies in shells that aren't named, such as most elements' outer s, or in no orbital, as between the atoms. Most metals' empty p shells aren't projected on, so their neighbours' counts and shares take in part of that weight.", "These states are calculated without spin–orbit coupling, which would split Rb 4p, Sn 5p and W 5d.", "The remaining notes are on the crystal's structure and ground state.", "In a wide-gap oxide of Ti, V, Nb, Ta, Mo or W, the gap in r²SCAN is typically 0 to 15% below the measured edge of absorption, by our tests."], "values": {"filled_shells": {"Rb 4p": {"electrons_per_atom": 6.0, "centre_eV": -8.79, "lower_mark_eV": -8.9, "upper_mark_eV": -8.7}, "Sn 5s": {"electrons_per_atom": 0.6, "centre_eV": -6.4, "lower_mark_eV": -7.0, "upper_mark_eV": -3.4}, "Sn 5p": {"electrons_per_atom": 0.8, "centre_eV": -3.86, "lower_mark_eV": -5.3, "upper_mark_eV": -1.4}, "W 5d": {"electrons_per_atom": 3.1, "centre_eV": -4.02, "lower_mark_eV": -5.7, "upper_mark_eV": -2.1}, "O 2p": {"electrons_per_atom": 4.9, "centre_eV": -2.18, "lower_mark_eV": -5.0, "upper_mark_eV": -0.3}}, "shares_within_0.3_eV_of_the_valence_band_top_percent": {"O 2p": 97, "W 5d": 1, "the rest": 2}, "shares_within_0.3_eV_of_the_conduction_band_bottom_percent": {"W 5d": 68, "O 2p": 27, "the rest": 5}, "shares_of_the_highest_filled_state_percent": {"O 2p": 97, "W 5d": 1, "the rest": 2}, "shares_of_the_lowest_empty_state_percent": {"W 5d": 69, "O 2p": 25, "Sn 5s": 1, "the rest": 5}}, "structure": {"cell": {"a": 12.47, "b": 7.462, "c": 7.269, "beta": 124.11}, "sites": [["Rb", "4c", 0.1359, 0, 0.382], ["Sn", "2a", 0, 0.4358, 0], ["W", "2b", 0, 0.4799, 0.5], ["W", "4c", 0.2484, 0.2257, 0.9803], ["O", "4c", 0.0671, 0.4354, 0.3297], ["O", "4c", 0.1231, 0.6362, 0.6906], ["O", "4c", 0.1273, 0.2683, 0.6896], ["O", "4c", 0.1306, 0.6317, 0.0653], ["O", "4c", 0.1324, 0.2407, 0.0671], ["O", "4c", 0.1876, 0.948, 0.9395]], "relaxed_in": "r²SCAN", "starting_structure": "a guess, made by putting other elements into another crystal's structure, and relaxing or resizing it with learned potentials"}, "ground_state": {"method": "r²SCAN", "program": "our DFT code", "energy_above_hull_meV_per_atom": 0, "magnetic_order": "none"}, "notes_on_the_results": {"notes": ["The highest energy at which Rb 4p holds most of the states is −8.72 eV, and the next band begins 1.55 eV above that."]}, "run_times": {"this_property": ["Our DFT code, r²SCAN single point with density of states (18 atoms, 4×4×4 k-mesh, 9×9×9 k-mesh for the density of states): 48 s on 16 vCPUs (AMD EPYC)."]}}